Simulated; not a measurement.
{"formula": "Ba2IrO4", "space_group": "I4_1/acd", "property": "plasma frequency and Fermi velocity", "method": {"name": "r²SCAN", "program": "The DFT code and BoltzTraP2 26.3.1", "known_error": "In our tests on 28 metals, its plasma frequencies missed the measured ones by 13% in the median and were mostly too high, most of all in the magnets Fe and FeSn, at 1.7 and 2.6 times the measured."}, "notes": ["BoltzTraP2 interpolated the bands from 335 irreducible k-points. The sums over the Fermi surface are at 300 K, without spin–orbit coupling. The plasma frequency is Drude's, unscreened. All electrons are taken to have one mean free path λ, which isn't calculated. Correlations that make electrons heavier are left out.", "These are the figures of the magnetic order that is given, and can change much with that order.", "The remaining notes are on the crystal's structure and ground state.", "Without a U, r²SCAN can turn an insulating oxide or halide with moments into a metal.", "The magnetic orders were compared without spin–orbit coupling, which is strong on Ir, and can change which is lowest.", "r²SCAN can give a metal moments that are too large, or that the real one lacks, and can choose the wrong order."], "caution": "The crystal's structure or ground state is in some doubt; see the notes after the results.", "structure": {"origin_choice": 2, "cell": {"a": 5.668, "c": 26.893}, "sites": [["Ba", "16d", 0, 0.25, 0.052], ["Ir", "8a", 0, 0.25, 0.375], ["O", "16d", 0, 0.25, 0.2983], ["O", "16f", 0.226, 0.476, 0.125]], "relaxed_in": "r²SCAN", "starting_structure": "a guess, made by putting other elements into another crystal's structure, and relaxing or resizing it with learned potentials"}, "values": {"plasma_frequency_eV": 2.18, "rms_fermi_velocity_1e5_m_per_s": 2.94, "resistivity_times_mean_free_path_1e-16_ohm_m2": 33.2, "lowest_plasma_frequency_eV": 0.26, "highest_plasma_frequency_eV": 2.67, "resistivity_times_mean_free_path_along_best_axis_1e-16_ohm_m2": 22.3, "resistivity_times_mean_free_path_along_worst_axis_1e-16_ohm_m2": null, "spin_polarisation_of_current_percent": -93}, "ground_state": {"method": "r²SCAN", "program": "dft", "energy_above_hull_meV_per_atom": 12, "magnetic_order": "ferromagnetic", "kind_of_order_is_decided_in_this_method": false}, "notes_on_the_results": {"notes": ["The plasma frequency is 2.67 eV in the ab plane and 0.26 along c, with a root mean square of 2.18.", "The resistivity times λ is 22.3 × 10⁻¹⁶ Ω m² in the ab plane and 1900 along c, with a harmonic mean of 33.2. A product of over 999 isn't given as a value, since it is only rough, and the k-mesh's noise can make it far too low.", "The mean plasma frequency is 0.41 eV for the majority spin and 2.15 eV for the minority spin, which add in squares. In these sums the two spins have 0.08 and 0.24 states per eV and atom, with root-mean-square velocities of 1.12 and 3.33 × 10⁵ m/s. With one relaxation time, the current's spin polarisation is 93%, in favour of the minority spin.", "The remaining notes are on the crystal's structure and ground state.", "The magnetic order is undecided, since the lowest states are too close to rank with confidence.", "Spin–orbit coupling takes the ground state's largest spin moment from 0.46 to 0.29 μB."]}, "run_times": {"this_property": ["r²SCAN single point with band energies, 7 runs (28 atoms, 200 k-points, spin-polarised): from 34 s (bands at 30 k-points) to 2.3 min (bands at 320 k-points) on 16 vCPUs (AMD EPYC), summing to 10 min.", "BoltzTraP2, band interpolation and Boltzmann transport, 4 runs (28 atoms): from 2 s (16 bands, 30 irreducible k-points) to 3 s (18 bands, 335 irreducible k-points) on 4 vCPUs (AMD EPYC), summing to 10 s.", "Together these used 2.7 vCPU-hours."]}}